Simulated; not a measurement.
{"property": "nucleation of a metal on a surface: a small cluster, flat against heaped", "metal": "Zn", "atoms": 6, "substrate": "4H-SiC(0001), with one H on each top Si atom", "series": ["Zn clusters on 4H-SiC(0001), with one H on each top Si atom, by the number of atoms", "Clusters of 6 atoms on 4H-SiC(0001), with one H on each top Si atom, by the metal", "Clusters of 6 Zn atoms, by the substrate"], "slab": "The slab was cut from the bulk crystal, with 4 bilayers and an H-capped back. The lowest bilayer and its H are held. Its cell has 120 atoms. It ends on a hexagonally stacked bilayer, which is one of this polytype's two sorts of terrace.", "method": "Plane-wave PAW DFT, with a dipole correction, a 2×2 k-mesh and 0.03 eV of Gaussian smearing, from which the energies are extrapolated to none. r²SCAN+rVV10 (cutoff 510 eV) chose the structures. PBEsol (510 eV) and rev-vdW-DF2 (510 eV) relaxed those again wherever they give a value, with no wider search. All are on r²SCAN+rVV10's lattice. HSE06+D3(BJ) (510 eV) gives single points on r²SCAN+rVV10's structures. In the DFT code each final energy had a search for lower electronic states with collinear spins, which doesn't try every magnetic order. There is no spin–orbit, zero-point or thermal term, and no vibrations were calculated. The free atom is in each method's lowest state, which needn't be the real atom's.", "search": "The learned potentials PET-MAD-S v1.6.0 and PET-OMat-S v1.0.0 (with D3) and a third one relaxed 490 random, grown and altered starts, and any that split or came within 4.3 Å of its periodic image was dropped. r²SCAN+rVV10 at 450 eV on a 1×1 k-mesh shifted off Γ began to relax 24 of their low structures, and went on with 9, of which 4 had the full settings. A potential also chose some of the relaxations' steps, but every structure here ends on DFT's own forces (at most 0.06 eV/Å, or 0.08 in the other relaxed methods).", "definitions": "A cluster is heaped if an atom sits on top of others, or stands over 1.2 Å above one and clearly further from the slab, so an upright one counts. Any other is called flat, and can be tilted, puckered or even three-dimensional. Either may be a saddle. One under which a bond of the slab has parted counts apart, as reacted. Reactions, alloying and defects weren't searched for. But for their difference, the energies are of the lower of flat and heaped, and a positive binding is a gain.", "known_errors": "This method missed our own marks against measurements. In r²SCAN+rVV10, dimers' binding on metals had a median error of 47% (0.09 eV; always guessing the measured median gives 34%), too strong in 6 of 14, with the right sign in 10 of 11 changes over 0.1 eV. Lone atoms' binding, nearly all on metals, had a median error of 26% (0.53 eV; always guessing the measured median gives 15%), too strong in 21 of 26, with the right sign in 48 of 62 changes over 0.1 eV. Whether the flat cluster of six is the lower gave the observed wetting in 50 of 59 pairs, and wrongly said 'wets' in 9 and 'does not wet' in 0, while guessing that metals alone are wetted gets 50. No nitride, silica or passivated face was among these. A search of twice the effort from another seed, on 25 random pairs of this sort, ended over 0.1 eV lower for 8 of 129 structures and as much higher for 1 (by at most 1.2 eV, or 11% of that one's binding against free atoms). It found 6 forms that the first hadn't, and missed 3. With a denser mesh (and a metal one layer thicker) or a wider sheet, the binding per atom of 12 clusters of four against free atoms moved by at most 0.09 eV (2%). Heaped less flat moved by at most 0.11 eV (10% of its mean size), but for one case whose new search missed the lowest heap, by 2.0 eV.", "doubts": ["Some of these results are doubtful; see the notes after them."], "energies_eV": {"heaped less flat, for the whole cluster (positive if flat is lower)": {"r²SCAN+rVV10": -0.02, "PBEsol": -0.01, "rev-vdW-DF2": -0.04, "HSE06+D3(BJ)": 0.09}, "binding per atom, against lone adatoms": {"r²SCAN+rVV10": 0.38, "PBEsol": 0.4, "rev-vdW-DF2": 0.17, "HSE06+D3(BJ)": 0.17}, "binding of the last atom, against a lone adatom": {"r²SCAN+rVV10": 0.51, "PBEsol": 0.53, "rev-vdW-DF2": 0.21}, "energy per atom over the bulk metal": {"r²SCAN+rVV10": 1.22, "PBEsol": 1.14, "rev-vdW-DF2": 0.84}, "binding per atom, against free atoms": {"r²SCAN+rVV10": 0.47, "PBEsol": 0.44, "rev-vdW-DF2": 0.26, "HSE06+D3(BJ)": 0.41}, "binding against two clusters, of 4 and 2 atoms": {"r²SCAN+rVV10": 0.74, "PBEsol": 0.71, "rev-vdW-DF2": 0.33, "HSE06+D3(BJ)": 0.41}, "binding against two clusters, of 3 and 3 atoms": {"r²SCAN+rVV10": 1.0, "PBEsol": 0.95, "rev-vdW-DF2": 0.5}}, "agreement_on_the_sign": {"heaped less flat, for the whole cluster (positive if flat is lower)": "too close to tell, as a value is within 0.05 eV of zero", "binding per atom, against lone adatoms": "all 4 methods agree"}, "structures_in_r²SCAN+rVV10": {"surface_cell_ang": [[10.65, 0.0], [-5.33, 9.22]], "flat": {"shape": "planar", "raised_atoms": 0, "distances_between_neighbours_ang": [2.54, 2.54, 2.55, 2.56, 2.56, 2.56, 2.83, 2.86, 2.94], "each_atom's_nearest_in_the_slab_ang": ["H 2.72, H 2.79, H 2.83", "H 2.57", "H 2.68, H 2.75, H 2.91", "H 2.57", "H 2.73, H 2.78, H 2.85", "H 2.56"], "heights_over_the_clean_slab's_highest_atom_but_H_ang": [3.63, 3.78, 3.62, 3.79, 3.63, 3.78], "largest_move_of_a_slab_atom_but_H_ang": 0.01, "bader_charge_e": 0.15, "atoms'_Hirshfeld_moments_muB": [0.0, 0.0, 0.0, 0.0, 0.0, 0.0], "moment_of_the_cell_muB": 0.0, "highest_filled_and_lowest_empty_level_on_the_mesh_from_the_vacuum_eV": [-4.9, -3.58], "binding_within_the_cluster_lifted_off_and_frozen_eV": 1.72, "binding_of_that_frozen_cluster_to_the_slab_eV": 1.07, "distance_to_its_periodic_image_ang": 6.0, "atoms_from_its_middle_ang": ["Zn -0.91 1.44 -0.07", "Zn 1.54 -2.51 0.07", "Zn -0.75 -1.41 -0.09", "Zn -2.94 -0.11 0.08", "Zn 1.68 0.04 -0.07", "Zn 1.38 2.56 0.08"], "nearest_slab_atoms_ang": ["H 0.88 1.53 -2.21", "H 0.88 -1.54 -2.21", "H -1.78 -0.01 -2.21", "H -1.79 3.08 -2.22", "H 3.55 -0.01 -2.22", "H -1.79 -3.09 -2.22", "H 3.54 -3.09 -2.21", "H -4.45 -1.54 -2.21", "H 0.88 4.60 -2.22", "H 0.88 -4.62 -2.21", "H 3.54 3.07 -2.21", "H -4.45 1.53 -2.21"]}, "heaped": {"shape": "three-dimensional", "raised_atoms": 1, "distances_between_neighbours_ang": [2.55, 2.56, 2.56, 2.56, 2.58, 2.58, 2.61, 2.71, 2.76], "each_atom's_nearest_in_the_slab_ang": ["H 3.04, H 3.43, H 3.44", "H 3.10, H 3.23", "H 2.81, H 3.22", "H 2.78, H 2.92, H 3.12", "H 2.66, H 2.90", "H 4.78"], "heights_over_the_clean_slab's_highest_atom_but_H_ang": [4.25, 4.25, 4.02, 3.82, 3.77, 6.25], "largest_move_of_a_slab_atom_but_H_ang": 0.01, "bader_charge_e": 0.09, "atoms'_Hirshfeld_moments_muB": [0.0, 0.0, 0.0, 0.0, 0.0, 0.0], "moment_of_the_cell_muB": 0.0, "highest_filled_and_lowest_empty_level_on_the_mesh_from_the_vacuum_eV": [-4.83, -3.58], "binding_within_the_cluster_lifted_off_and_frozen_eV": 2.17, "binding_of_that_frozen_cluster_to_the_slab_eV": 0.64, "distance_to_its_periodic_image_ang": 5.9, "atoms_from_its_middle_ang": ["Zn 0.57 1.12 -0.15", "Zn 0.06 -1.60 -0.14", "Zn 2.41 -0.64 -0.37", "Zn -2.38 -0.49 -0.57", "Zn -1.83 2.03 -0.62", "Zn 1.16 -0.41 1.85"], "nearest_slab_atoms_ang": ["H -1.44 0.71 -2.90", "H 1.21 -0.83 -2.91", "H -1.45 3.78 -2.90", "H -4.10 -0.83 -2.90", "H 1.22 2.24 -2.90", "H -1.44 -2.36 -2.90", "H 3.88 0.70 -2.90", "H -4.10 2.25 -2.90", "H 3.88 -2.36 -2.90"]}}, "states_in_HSE06+D3(BJ)": {"flat": {"moment_of_the_cell_muB": 0.0, "highest_filled_and_lowest_empty_level_on_the_mesh_from_the_vacuum_eV": [-4.83, -3.28]}, "heaped": {"moment_of_the_cell_muB": 0.0, "highest_filled_and_lowest_empty_level_on_the_mesh_from_the_vacuum_eV": [-4.76, -3.31]}, "clean slab": {"band_edges_from_the_vacuum_on_a_3x3_mesh_through_Gamma_eV": [-6.5, -3.08]}, "D3's_part_of_heaped_less_flat_which_can_jump_with_coordination_eV": 0.31}, "lone_adatom": {"binding_against_the_free_atom_eV": {"r²SCAN+rVV10": 0.09, "PBEsol": 0.04, "rev-vdW-DF2": 0.09, "HSE06+D3(BJ)": 0.24}, "in_r²SCAN+rVV10": {"each_atom's_nearest_in_the_slab_ang": ["H 3.17, H 3.17, H 3.17"], "heights_over_the_clean_slab's_highest_atom_but_H_ang": [4.12], "largest_move_of_a_slab_atom_but_H_ang": 0.0, "bader_charge_e": 0.02, "atoms'_Hirshfeld_moments_muB": [0.0], "moment_of_the_cell_muB": 0.0, "highest_filled_and_lowest_empty_level_on_the_mesh_from_the_vacuum_eV": [-6.09, -3.37]}}, "free_atom's_unpaired_electrons": {"r²SCAN+rVV10": 0.0, "PBEsol": 0.0, "rev-vdW-DF2": 0.0, "HSE06+D3(BJ)": 0.0}, "bulk_metal_cohesive_energy_eV": {"r²SCAN+rVV10": 1.69, "PBEsol": 1.58, "rev-vdW-DF2": 1.1}, "clean_slab_in_r²SCAN+rVV10": {"band_edges_from_the_vacuum_on_a_3x3_mesh_through_Gamma_eV": [-6.13, -3.29]}, "other_runs": "Those of the lone adatom, the clean slab and the other references are in this pair's record of two atoms, and each smaller cluster's in its own.", "notes_on_the_results": {"doubts": ["The lone adatom is only metastable. A separate search found one that stretches or opens a bond of the surface, and is more strongly bound by 0.19 eV in r²SCAN+rVV10 (68% of its binding) and 0.16 eV in PBEsol (79% of its binding).", "With 4, 5 and 6 Zn a learned potential gave a lower structure that came too near its periodic image, such as an endless chain, so a larger cell may hold a lower and longer shape."]}, "run_times": ["relaxations with a learned potential, and not DFT, 5 runs (126 atoms): 1 to 25 s each on one shared H100.", "search for a cluster's structures on the learned potential PET-MAD-S v1.6.0 (126 atoms): 449 s on 8 vCPUs (Intel Xeon).", "search for a cluster's structures on the learned potential PET-OMat-S v1.0.0 (126 atoms): 427 s on 8 vCPUs (Intel Xeon).", "r²SCAN+rVV10 points of a first look at a cluster, in the DFT code, 9 runs (126 atoms): 10 to 11 s each on one H100.", "r²SCAN+rVV10 points of a first look at a cluster (first steps chosen on PET-MAD-S v1.6.0, corrected to them), in the DFT code, 7 runs (126 atoms): 18 to 22 s each on one H100.", "r²SCAN+rVV10 points of a first look at a cluster (first steps chosen on PET-OMat-S v1.0.0, corrected to them), in the DFT code, 8 runs (126 atoms): 17 to 35 s each on one H100.", "r²SCAN+rVV10 points that relax a cluster, in the DFT code, 7 runs (126 atoms): 9 to 31 s each on one H100.", "r²SCAN+rVV10 points that relax a cluster (first steps chosen on PET-OMat-S v1.0.0, corrected to them), in the DFT code (126 atoms): 21 s on one H100.", "r²SCAN+rVV10 points that relax a cluster (first steps chosen on PET-MAD-S v1.6.0, corrected to them), in the DFT code (126 atoms): 34 s on one H100.", "r²SCAN+rVV10 points that relax a cluster, with the search for lower states, in the DFT code, 3 runs (126 atoms): 18 to 27 s each on one H100.", "r²SCAN+rVV10 points that relax a cluster, with the search for lower states (first steps chosen on PET-MAD-S v1.6.0, corrected to them), in the DFT code (126 atoms): 56 s on one H100.", "PBEsol points that relax a cluster, with the search for lower states, in the DFT code (126 atoms): 14 s on one H100.", "rev-vdW-DF2 points that relax a cluster, with the search for lower states, in the DFT code (126 atoms): 19 s on one H100.", "HSE06+D3(BJ) single point of a cluster on its slab, with the search for lower states, in the DFT code, 2 runs (126 atoms): 34 to 35 s each on one H100.", "r²SCAN+rVV10 single points of a cluster lifted off its slab, with the search for lower states, in the DFT code, 2 runs (6 atoms): 10 to 17 s each on one H100.", "PBEsol points that relax a cluster, with the search for lower states (first steps chosen on PET-MAD-S v1.6.0, corrected to them), in the DFT code (126 atoms): 22 s on one H100.", "rev-vdW-DF2 points that relax a cluster, with the search for lower states (first steps chosen on PET-MAD-S v1.6.0, corrected to them), in the DFT code (126 atoms): 33 s on one H100."]}